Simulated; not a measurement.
{"formula": "Ra2PaF11", "space_group": "Ibam", "property": "orbital make-up of the electronic states", "method": {"name": "r²SCAN, with Löwdin's projections of the states", "program": "our DFT code", "known_error": "In our tests on 61 crystals, our DFT code and VASP agreed within 0.05 eV on a centre and 1 point on a share nine times in ten, but another choice of orbitals often changes a share by 10 to 60% of itself, and typically moves a centre by 0.1 eV, or by 0.3 for an early metal's d and 0.7 for a metal's p."}, "notes": ["Our DFT code projects the states on free atoms' orbitals, made orthogonal by Löwdin's method, and our own script averages over energy, so counts and shares are approximate.", "A shell's centre is the mean energy of the middle 80% of its filled states, over all its element's atoms, and its marks are the means around their 10% and 90% points. Its count includes its share of the bonds, so a formally empty shell has one too.", "What a shell has below the lowest energy that is counted, as in the 2s bands of N, O and F, is left out, so its count can be short.", "Energies are from the valence-band top, and states are counted down to −12 eV. A shell may have gaps between its marks, so its centre is a mean and needn't be a level. Weight in a distant band can pull a mark far out, and the centre too.", "In reality the 5f states of Pa are much changed by spin–orbit coupling and by correlation, which are left out, so their figures are only a rough guide.", "The shares of the highest filled and the lowest empty state are means over any states that are degenerate with them. Those within 0.3 eV can differ, since a flatter band nearby can outweigh that state.", "The rest of the states lies in shells that aren't named, such as most elements' outer s, or in no orbital, as between the atoms. Most metals' empty p shells aren't projected on, so their neighbours' counts and shares take in part of that weight.", "The empty d shell of Ra is projected on for the shares, and not for the counts.", "The d shells of Ra and Pa are wide enough to take in part of the neighbours' states, so their weight in the filled states can be too high.", "The remaining notes are on the crystal's structure and ground state.", "Nearly all the compounds of Ra from which the hull is built are copies of like elements' compounds, so a missing competing phase is likelier than usual.", "Few compounds of Pa have been made, so a missing competing phase is likelier than usual.", "DFT overbinds the F₃⁻ ion. In our test of the free ion, F⁻ and F₂ bind by 1.03 eV in CCSD(T), but by 1.76 in r²SCAN and 1.24 in HSE06. So a crystal that holds it can seem more stable than it is, by about that difference for each ion. In our tests on three salts of Br₃⁻ and I₃⁻, which are measured from the solid halogens, r²SCAN and HSE06 differed by under 0.1 eV, against 0.6 to 0.7 for those of F₃⁻.", "Where empty 5f levels set the gap, that in r²SCAN can be far narrower than a hybrid functional's, and we haven't tested it against measurement.", "With spin–orbit coupling a gap in r²SCAN is usually too narrow, so it needn't be nearer the real one than the gap without."], "caution": "The crystal's structure or ground state is in some doubt; see the notes after the results.", "structure": {"cell": {"a": 9.405, "b": 11.039, "c": 10.881}, "sites": [["Ra", "8j", 0.3085, 0.2321, 0], ["Pa", "4a", 0, 0, 0.25], ["F", "4d", 0.5, 0, 0], ["F", "8j", -0.0719, 0.6393, 0], ["F", "16k", 0.0747, 0.1579, 0.1395], ["F", "16k", 0.1794, 0.0641, 0.3607]], "relaxed_in": "r²SCAN", "starting_structure": "a guess, made by putting other elements into another crystal's structure, with its cell estimated from like compounds, by learned potentials and a fit to DFT's volumes"}, "values": {"filled_shells": {"Pa 6d": {"electrons_per_atom": 1.3, "centre_eV": -2.43, "lower_mark_eV": -2.7, "upper_mark_eV": -1.9}, "Pa 5f": {"electrons_per_atom": 1.3, "centre_eV": -1.51, "lower_mark_eV": -2.0, "upper_mark_eV": -0.8}, "F 2p": {"electrons_per_atom": 5.5, "centre_eV": -1.38, "lower_mark_eV": -3.4, "upper_mark_eV": -0.3}}, "shares_within_0.3_eV_of_the_valence_band_top_percent": {"F 2p": 95, "Ra 6d": 1, "Pa 5f": 1, "the rest": 4}, "shares_within_0.3_eV_of_the_conduction_band_bottom_percent": {"F 2p": 95, "Ra 6d": 1, "the rest": 4}, "shares_of_the_highest_filled_state_percent": {"F 2p": 93, "Pa 5f": 1, "the rest": 6}, "shares_of_the_lowest_empty_state_percent": {"F 2p": 94, "Ra 6d": 2, "the rest": 4}}, "ground_state": {"method": "r²SCAN", "program": "our DFT code", "energy_above_hull_meV_per_atom": 1, "magnetic_order": "none"}, "notes_on_the_results": {"notes": ["The remaining notes are on the crystal's structure and ground state.", "The crystal's relaxation moved far from the starting structure."]}, "run_times": {"this_property": ["Our DFT code, r²SCAN single point with density of states, 2 runs (28 atoms, 4×4×4 k-mesh, 8×8×8 k-mesh for the density of states): 2.1 min each on 16 vCPUs (Intel Xeon).", "Of these, the runs added for the analysis of the shells (methods run: r²SCAN) used 34 vCPU-minutes.", "Of these, the runs added for the analysis of the band edges (methods run: r²SCAN) used 34 vCPU-minutes.", "A calculation may also rest on runs that weren't added for it."]}}